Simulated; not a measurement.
{"formula": "Pd8As", "space_group": "I4/mmm", "property": "orbital make-up of the electronic states", "method": {"name": "r²SCAN, with Löwdin's projections of the states", "program": "our DFT code", "known_error": "In our tests on 61 crystals, our DFT code and VASP agreed within 0.05 eV on a centre and 1 point on a share nine times in ten, but another choice of orbitals often changes a share by 10 to 60% of itself, and typically moves a centre by 0.1 eV, or by 0.3 for an early metal's d and 0.7 for a metal's p."}, "notes": ["Our DFT code projects the states on free atoms' orbitals, made orthogonal by Löwdin's method, and our own script averages over energy, so counts and shares are approximate.", "A shell's centre is the mean energy of the middle 80% of its filled states, over all its element's atoms, and its marks are the means around their 10% and 90% points. Its count includes its share of the bonds, so a formally empty shell has one too.", "Energies are from the Fermi level, and states are counted down to −12 eV, or −17 for As 4s and As 4p. A shell may have gaps between its marks, so its centre is a mean and needn't be a level. Weight in a distant band can pull a mark far out, and the centre too.", "Densities of states are of both spins, and are converged to about 5%, except beside narrow peaks and in dips. Those at the Fermi level are averaged over about 0.1 eV, so beside a steep edge they take in its tail.", "The rest of the states lies in shells that aren't named, such as most elements' outer s, or in no orbital, as between the atoms. Most metals' empty p shells aren't projected on, so their neighbours' counts and shares take in part of that weight."], "structure": {"cell": {"a": 8.219, "c": 3.98}, "sites": [["Pd", "8h", 0.3345, 0.3345, 0], ["Pd", "8i", 0.3305, 0, 0], ["As", "2a", 0, 0, 0]], "relaxed_in": "r²SCAN", "starting_structure": "a guess, made by putting other elements into a known structure and scaling its cell"}, "values": {"filled_shells": {"Pd 4d": {"electrons_per_atom": 9.3, "centre_eV": -2.58, "lower_mark_eV": -4.7, "upper_mark_eV": -0.6}, "As 4s": {"electrons_per_atom": 1.7, "centre_eV": -11.37, "lower_mark_eV": -12.5, "upper_mark_eV": -2.1}, "As 4p": {"electrons_per_atom": 3.2, "centre_eV": -4.89, "lower_mark_eV": -6.2, "upper_mark_eV": -1.6}}, "states_at_the_fermi_level_per_eV_per_atom": 1.16, "mean_states_per_eV_per_atom_in_ranges_from_the_fermi_level": {"−1.5 to 0 eV": 1.67, "−0.3 to 0 eV": 1.29, "0 to 0.3 eV": 0.73, "0 to 1.5 eV": 0.43}, "shares_at_the_fermi_level_percent": {"Pd 4d": 90, "As 4p": 2, "As 4s": 2, "the rest": 6}, "states_at_the_fermi_level_per_eV_per_atom_of_its_element": {"Pd 4d": 1.17, "As 4s": 0.16, "As 4p": 0.26}}, "ground_state": {"method": "r²SCAN", "program": "our DFT code", "energy_above_hull_meV_per_atom": 69, "magnetic_order": "none"}, "notes_on_the_results": {"notes": ["Within 1.5 eV of the Fermi level the density of states, per eV and atom and averaged over about 0.1 eV, is highest (2.12) at −0.75 eV. Within 1.5 eV of the Fermi level it is lowest (0.23) at +1.25 eV."]}, "run_times": {"this_property": ["Our DFT code, r²SCAN single point with density of states (9 atoms, 10×10×10 k-mesh, 18×18×18 k-mesh for the density of states): 21 s on 16 vCPUs (AMD EPYC)."]}}